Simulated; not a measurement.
{"reaction": "Al(CH3)3 + HCOOH → Al(HCOO)(CH3)2 + CH4", "what": "Protolysis in the gas: the HCOO of HCOOH takes the place of CH3 on Al, and that leaves with its H.", "abbreviations": {"HCOO": "formate"}, "about": "One reaction of two uncharged molecules in the gas. The first is a precursor for atomic layer or chemical vapour deposition, a fragment of one or the product of its earlier exchanges, and the other a co-reactant, etchant, by-product or radical that it may meet. Such reactions run where doses overlap, and are only analogues of those on a surface. The reaction was listed by rule, so the same pair may react faster in another way, and its molecules may never have been made. Each is taken as a monomer, though some, such as BH3 and many of Al's, dimerise. Formulas show which atoms are joined, and no multiple bonds.", "method": {"program": "PySCF 2.15.1, in Gaussian basis sets with density fitting. Elements beyond Kr have scalar-relativistic core potentials, and lighter ones no relativity.", "search": "The learned potential OrbMol-v2 searched each molecule's shapes, conformers and spins. It sought the path from random guesses with the bonds half made, and by drawing the free molecules together, and followed each saddle down on both sides. Isomers of one complex are taken to interconvert freely.", "structures": "The lowest few forms of each molecule and the lowest path's saddles were relaxed in ωB97X-D3(BJ), in def2-TZVP with def2-SVP on C and H. So were that path's intermediates, and the reactants' complex and the deepest one where the potential binds them by over 34 kJ/mol, in one whole spin. That functional also gave the harmonic vibrations (by finite differences), the dipoles, the Mayer bond orders and the Hirshfeld charges, whose free atoms are spherical, spin-restricted Hartree–Fock ones.", "energies": "Single points on those structures in def2-TZVPD, with no counterpoise correction. ωB97M-V is the main method, and each molecule has the spin that is lowest in it. Open shells are unrestricted, and so is a singlet saddle, pair's complex or molecule with a partly filled d shell, where ωB97X-D3(BJ) finds that lower. Those states were tested for stability only in that functional, from which the others start. The d⁰ molecules of Cr, Ru and Os were tested too, unless a doubt says otherwise, but are taken as open shells only where all four functionals prefer that by 8 kJ/mol or more, since exact exchange favours it. Other singlet molecules are restricted and untested. r²SCAN has no exact exchange, and usually puts barriers too low. Spin–orbit coupling is left out, but for the levels of free O, OH and halogen atoms, which are from separate first-order PBE0 runs in our DFT code.", "CCSD(T)": "On restricted Hartree–Fock orbitals with a frozen core, in def2-TZVPP, plus MP2's change on going to def2-QZVPP. It isn't extrapolated to a complete basis. Transition metals' outer s and p shells, and the d shells of Ga to Br and In to I, are correlated in these valence bases with no counterpoise correction, which overbinds their saddles and complexes (by up to 26 kJ/mol, or 39%, in a few tests in MP2).", "thermal_terms": "Ideal gases at 1 bar, of rigid rotors with unscaled harmonic vibrations, each in one conformer. The entropy of modes under about 100 cm⁻¹ is damped by Grimme's formula. All the methods share these terms.", "rates": "Transition-state theory from the free reactants over each saddle, with Eckart's tunnelling. That is in series with their meeting, as hard spheres 5 Å across, and with the products' parting, by detailed balance with such a meeting (or for a single product, with its falling apart at kT/h). They're forward rates, in the limit of high pressure, with any complex in a steady state. An error of 10 kJ/mol changes one eightfold at 300 °C. The shared entropies' error can be tenfold too, and isn't in the spread."}, "known_errors": ["Against measurements on small molecules, ωB97M-V missed three of our five marks. Its reaction enthalpies are off by 7 kJ/mol on average (8%) in 27 cases with no transition metal, which passed, and by 20 (24%) in 14 with one, which missed. Its 16 rates of abstraction are off threefold on average, which passed. Its 12 other rates are off twentyfold, and their changes between like cases by 106%, which missed. The worst are its only two of transition metals: Ti(NMe2)4 with NH3 is ten million times too slow, for no known reason, and Fe(CO)4 with H2, which changes spin, 20,000 times too fast. Its 20 activation energies are off by 7 kJ/mol (42%), which missed. In that order CCSD(T), which lacks that Ti case, is off by 6%, 16%, elevenfold, eightfold and 21%. Four more cases have no calculated rate. Nearly all the rates are of silanes and germanes, and none is of Mo, W, Ru, Rh or Ir, nor of an exchange between centres, a silylation, an addition to an oxo or a transfer of O.", "In 47 random cases with a rate, most of them small, a separate search from other random starts gave one over ten times higher in 1 (2%), by 300,000 times, and over ten times lower in 2.", "DFT refines only the potential's lowest saddle for a stage, unless that fails. "], "molecules": {"Al(CH3)3": {"spin": "singlet", "reacting_bonds": ["Al–C 1.96 Å, order 1.05"], "dipole_D": 0.01, "symmetry_number": 6}, "HCOOH": {"spin": "singlet", "reacting_bonds": ["H–O 0.97 Å, order 0.95"], "dipole_D": 1.52, "symmetry_number": 1}, "Al(HCOO)(CH3)2": {"spin": "singlet", "reacting_bonds": ["Al–O 1.94 Å, order 0.58; summed over that group's 2 donor atoms, 1.17"], "charges_e": ["Al +0.56"], "dipole_D": 1.08, "symmetry_number": 2}, "CH4": {"spin": "singlet", "reacting_bonds": ["H–C 1.10 Å, order 1.00"], "dipole_D": 0.0, "symmetry_number": 12}}, "reaction_enthalpy_at_298_K_kJ_mol": {"ωB97M-V": -213.6, "PW6B95-D3(BJ)": -217.3, "PBE0-D3(BJ)": -207.6, "r²SCAN-D4": -219.2, "CCSD(T)": -217.0, "range": "11.6 kJ/mol, 5% of their mean size", "signs": "agree"}, "of_which_zero_point_kJ_mol": 2.8, "reaction_entropy_at_298_K_J_mol_K": -45.5, "ωB97M-V_reaction_free_energy_at_1_bar_kJ_mol": {"100 °C": -197.1, "200 °C": -193.1, "300 °C": -189.2, "400 °C": -185.3}, "paths": [{"whole_spin": "singlet", "tries": 64, "path": "The lowest found. A lower one may exist.", "stages": [{"saddle_between": "the reactants' complex and the products' complex, by descents on the potential, whose saddle is like this one", "imaginary_mode_cm-1": "886i", "enthalpy_over_the_free_reactants_at_298_K_kJ_mol": {"ωB97M-V": -75.8, "PW6B95-D3(BJ)": -74.8, "PBE0-D3(BJ)": -84.6, "r²SCAN-D4": -95.2, "CCSD(T)": -73.7, "range": "21.5 kJ/mol, 27% of their mean size", "signs": "agree"}, "of_which_zero_point_kJ_mol": -0.5, "entropy_at_298_K_J_mol_K": -179.5, "parting": ["Al–C 2.10 Å, order 0.69", "H–O 1.16 Å, order 0.55"], "forming": ["Al–O 1.91 Å, order 0.58", "H–C 1.49 Å, order 0.38"], "charge_on_the_first_reactants_atoms_e": -0.06, "structure_Å": "Al 0.00 0.00 0.00; C 1.60 1.11 -0.10; H 1.71 1.60 -1.09; H 1.59 1.91 0.65; H 2.52 0.52 0.07; C 0.10 -1.34 -1.61; H -0.45 -2.23 -1.94; H 0.91 -1.78 -0.99; H 0.59 -0.89 -2.49; C -0.58 -0.97 1.60; H 0.16 -1.73 1.91; H -0.72 -0.29 2.46; H -1.54 -1.50 1.44; O -1.47 1.16 -0.41; C -2.38 0.75 -1.16; H -3.28 1.38 -1.30; O -2.35 -0.36 -1.78; H -1.29 -0.80 -1.59"}], "lowest_complexes_found": [{"what": "the reactants' complex", "enthalpy_over_the_free_reactants_at_298_K_kJ_mol": {"ωB97M-V": -80.3, "PW6B95-D3(BJ)": -77.8, "PBE0-D3(BJ)": -82.0, "r²SCAN-D4": -87.6, "range": "9.8 kJ/mol, 12% of their mean size", "signs": "agree"}, "entropy_at_298_K_J_mol_K": -165.5, "parting": ["Al–C 2.01 Å, order 0.90", "H–O 1.00 Å, order 0.86"], "forming": ["Al–O 2.00 Å, order 0.45", "H–C 1.92 Å, order 0.14"], "charge_on_the_first_reactants_atoms_e": -0.21}]}], "rates": {"°C": [100, 200, 300, 400], "log10_rate_constant_cm3_per_molecule_and_s": {"ωB97M-V": [-9.4, -9.3, -9.3, -9.5], "PW6B95-D3(BJ)": [-9.4, -9.3, -9.3, -9.6], "PBE0-D3(BJ)": [-9.4, -9.3, -9.3, -9.3], "r²SCAN-D4": [-9.4, -9.3, -9.3, -9.3], "CCSD(T)": [-9.4, -9.3, -9.4, -9.6], "range": [0.0, 0.0, 0.1, 0.3]}, "ωB97M-V_log10_chance_per_collision": [0.0, 0.0, 0.0, -0.3], "ωB97M-V_limited_at_300_°C_by": "the reactants' meeting, so this is only a ceiling, and the need to line up can make the real rate far lower", "ωB97M-V_tunnelling_factor_at_the_highest_saddle": [1.0, 1.0, 1.0, 1.0]}, "doubts": ["Some of these results are doubtful; see the notes after them."], "notes_on_the_results": {"doubts": ["Its highest saddle lies below the free reactants in electronic energy, where transition-state theory overstates the rate. No barrier was sought on the way into the complex before it."]}, "run_times": ["search over shapes, conformers and spins, with the learned potential OrbMol-v2, 4 runs (5 to 13 atoms): 9 to 41 s each on 4 vCPUs (AMD EPYC, Intel Xeon).", "ωB97X-D3(BJ) relaxations and vibrations, and single points in four functionals, in PySCF, 3 runs (5 to 13 atoms): 15 to 320 s each on 4 vCPUs (AMD EPYC).", "ωB97X-D3(BJ) relaxations and vibrations, and single points in four functionals, in PySCF (13 atoms): 246 s on 8 vCPUs (AMD EPYC).", "search for a reaction's path, with the learned potential OrbMol-v2 (18 atoms): 405 s on 16 vCPUs (AMD EPYC).", "ωB97X-D3(BJ) saddle search and vibrations, and single points in four functionals, in PySCF (18 atoms): 572 s on 8 vCPUs (Intel Xeon).", "ωB97X-D3(BJ) relaxation of a complex, its vibrations, and single points in four functionals, in PySCF (18 atoms): 713 s on 8 vCPUs (Intel Xeon).", "CCSD(T) in a triple-zeta basis, and MP2 in that and a quadruple-zeta one, in PySCF, 2 runs (13 to 18 atoms): 464 to 2,316 s each on 16 vCPUs (AMD EPYC, Intel Xeon).", "CCSD(T) in a triple-zeta basis, and MP2 in that and a quadruple-zeta one, in PySCF (13 atoms): 398 s on 8 vCPUs (AMD EPYC).", "CCSD(T) in a triple-zeta basis, and MP2 in that and a quadruple-zeta one, in PySCF, 2 runs (5 atoms): 7 to 26 s each on 4 vCPUs (AMD EPYC)."]}